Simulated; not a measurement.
{"reaction": "Sn(CH3)4 + Si2H6 → Sn(SiH3)(CH3)3 + SiH3CH3", "what": "Silylation in the gas: CH3 on Sn changes places with SiH3 on the Si of Si2H6.", "about": "One reaction of two uncharged molecules in the gas. The first is a precursor for atomic layer or chemical vapour deposition, a fragment of one or the product of its earlier exchanges, and the other a co-reactant, etchant, by-product or radical that it may meet. Such reactions run where doses overlap, and are only analogues of those on a surface. The reaction was listed by rule, so the same pair may react faster in another way, and its molecules may never have been made. Each is taken as a monomer, though some, such as BH3 and many of Al's, dimerise. Formulas show which atoms are joined, and no multiple bonds.", "method": {"program": "PySCF 2.15.1, in Gaussian basis sets with density fitting. Elements beyond Kr have scalar-relativistic core potentials, and lighter ones no relativity.", "search": "The learned potential OrbMol-v2 searched each molecule's shapes, conformers and spins. It sought the path from random guesses with the bonds half made, and by drawing the free molecules together, and followed each saddle down on both sides. Isomers of one complex are taken to interconvert freely.", "structures": "The lowest few forms of each molecule and the lowest path's saddles were relaxed in ωB97X-D3(BJ), in def2-TZVP with def2-SVP on C and H. So were that path's intermediates, and the reactants' complex and the deepest one where the potential binds them by over 34 kJ/mol, in one whole spin. That functional also gave the harmonic vibrations (by finite differences), the dipoles, the Mayer bond orders and the Hirshfeld charges, whose free atoms are spherical, spin-restricted Hartree–Fock ones.", "energies": "Single points on those structures in def2-TZVPD, with no counterpoise correction. ωB97M-V is the main method, and each molecule has the spin that is lowest in it. Open shells are unrestricted, and so is a singlet saddle, pair's complex or molecule with a partly filled d shell, where ωB97X-D3(BJ) finds that lower. Those states were tested for stability only in that functional, from which the others start. The d⁰ molecules of Cr, Ru and Os were tested too, unless a doubt says otherwise, but are taken as open shells only where all four functionals prefer that by 8 kJ/mol or more, since exact exchange favours it. Other singlet molecules are restricted and untested. r²SCAN has no exact exchange, and usually puts barriers too low. Spin–orbit coupling is left out, but for the levels of free O, OH and halogen atoms, which are from separate first-order PBE0 runs in our DFT code.", "CCSD(T)": "On restricted Hartree–Fock orbitals with a frozen core, in def2-TZVPP, plus MP2's change on going to def2-QZVPP. It isn't extrapolated to a complete basis. Transition metals' outer s and p shells, and the d shells of Ga to Br and In to I, are correlated in these valence bases with no counterpoise correction, which overbinds their saddles and complexes (by up to 26 kJ/mol, or 39%, in a few tests in MP2).", "thermal_terms": "Ideal gases at 1 bar, of rigid rotors with unscaled harmonic vibrations, each in one conformer. The entropy of modes under about 100 cm⁻¹ is damped by Grimme's formula. All the methods share these terms.", "rates": "Transition-state theory from the free reactants over each saddle, with Eckart's tunnelling. That is in series with their meeting, as hard spheres 5 Å across, and with the products' parting, by detailed balance with such a meeting (or for a single product, with its falling apart at kT/h). They're forward rates, in the limit of high pressure, with any complex in a steady state. An error of 10 kJ/mol changes one eightfold at 300 °C. The shared entropies' error can be tenfold too, and isn't in the spread."}, "known_errors": ["Against measurements on small molecules, ωB97M-V missed three of our five marks. Its reaction enthalpies are off by 7 kJ/mol on average (8%) in 27 cases with no transition metal, which passed, and by 20 (24%) in 14 with one, which missed. Its 16 rates of abstraction are off threefold on average, which passed. Its 12 other rates are off twentyfold, and their changes between like cases by 106%, which missed. The worst are its only two of transition metals: Ti(NMe2)4 with NH3 is ten million times too slow, for no known reason, and Fe(CO)4 with H2, which changes spin, 20,000 times too fast. Its 20 activation energies are off by 7 kJ/mol (42%), which missed. In that order CCSD(T), which lacks that Ti case, is off by 6%, 16%, elevenfold, eightfold and 21%. Four more cases have no calculated rate. Nearly all the rates are of silanes and germanes, and none is of Mo, W, Ru, Rh or Ir, nor of an exchange between centres, a silylation, an addition to an oxo or a transfer of O.", "In 47 random cases with a rate, most of them small, a separate search from other random starts gave one over ten times higher in 1 (2%), by 300,000 times, and over ten times lower in 2.", "DFT refines only the potential's lowest saddle for a stage, unless that fails. "], "molecules": {"Sn(CH3)4": {"spin": "singlet", "reacting_bonds": ["Sn–C 2.14 Å, order 1.02"], "charges_e": ["Sn +0.52"], "dipole_D": 0.0, "symmetry_number": 12}, "Si2H6": {"spin": "singlet", "reacting_bonds": ["Si–Si 2.33 Å, order 0.95"], "charges_e": ["Si +0.20"], "dipole_D": 0.0, "symmetry_number": 6}, "Sn(SiH3)(CH3)3": {"spin": "singlet", "reacting_bonds": ["Sn–Si 2.54 Å, order 0.88"], "charges_e": ["Sn +0.41"], "dipole_D": 0.91, "symmetry_number": 3}, "SiH3CH3": {"spin": "singlet", "reacting_bonds": ["Si–C 1.87 Å, order 1.10"], "charges_e": ["Si +0.31"], "dipole_D": 0.83, "symmetry_number": 3}}, "reaction_enthalpy_at_298_K_kJ_mol": {"ωB97M-V": -39.4, "PW6B95-D3(BJ)": -38.4, "PBE0-D3(BJ)": -37.1, "r²SCAN-D4": -37.6, "CCSD(T)": -33.5, "range": "5.9 kJ/mol, 16% of their mean size", "signs": "agree"}, "of_which_zero_point_kJ_mol": 2.5, "reaction_entropy_at_298_K_J_mol_K": 10.9, "ωB97M-V_reaction_free_energy_at_1_bar_kJ_mol": {"100 °C": -43.2, "200 °C": -43.8, "300 °C": -44.2, "400 °C": -44.6}, "paths": [{"whole_spin": "singlet", "tries": 192, "path": "The lowest found. A lower one may exist.", "stages": [{"saddle_between": "the reactants' complex and the products' complex, by descents in DFT", "imaginary_mode_cm-1": "271i", "enthalpy_over_the_free_reactants_at_298_K_kJ_mol": {"ωB97M-V": 271.0, "PW6B95-D3(BJ)": 252.0, "PBE0-D3(BJ)": 252.0, "r²SCAN-D4": 250.8, "CCSD(T)": 280.1, "range": "29.3 kJ/mol, 11% of their mean size", "signs": "agree"}, "of_which_zero_point_kJ_mol": 9.8, "entropy_at_298_K_J_mol_K": -181.9, "parting": ["Sn–C 2.58 Å, order 0.37", "Si–Si 2.41 Å, order 0.74"], "forming": ["Sn–Si 3.04 Å, order 0.28", "Si–C 2.00 Å, order 0.82"], "other_bonds_between_the_two": ["Sn–Si 2.90 Å, order 0.25"], "charge_on_the_first_reactants_atoms_e": 0.29, "structure_Å": "Sn 0.00 0.00 0.00; C 0.37 1.95 -0.80; H -0.52 2.31 -1.33; H 1.23 1.97 -1.48; H 0.57 2.60 0.06; C -2.04 -1.57 0.03; H -1.41 -2.12 0.75; H -2.80 -2.32 -0.28; H -2.61 -0.76 0.50; C -0.81 0.51 1.91; H -1.04 -0.37 2.52; H -0.05 1.12 2.44; H -1.72 1.12 1.81; C 1.55 -1.42 0.24; H 1.32 -2.30 -0.37; H 2.51 -1.00 -0.10; H 1.63 -1.71 1.29; Si -1.58 -1.51 -1.91; H -2.40 -2.35 -2.86; H -2.47 -0.26 -2.06; H -0.54 -2.62 -1.65; Si 0.26 -0.40 -3.00; H 1.65 -0.51 -2.49; H 0.04 0.99 -3.49; H 0.18 -1.30 -4.19"}]}], "rates": {"°C": [100, 200, 300, 400], "log10_rate_constant_cm3_per_molecule_and_s": {"ωB97M-V": [-53.8, -45.5, -40.1, -36.3], "PW6B95-D3(BJ)": [-51.1, -43.4, -38.4, -34.8], "PBE0-D3(BJ)": [-51.1, -43.4, -38.4, -34.8], "r²SCAN-D4": [-51.0, -43.3, -38.3, -34.7], "CCSD(T)": [-55.1, -46.5, -40.9, -37.0], "range": [4.1, 3.2, 2.6, 2.3]}, "ωB97M-V_log10_chance_per_collision": [-44.3, -36.1, -30.7, -26.9], "ωB97M-V_limited_at_300_°C_by": "a saddle", "ωB97M-V_tunnelling_factor_at_the_highest_saddle": [1.0, 1.0, 1.0, 1.0]}, "run_times": ["search over shapes, conformers and spins, with the learned potential OrbMol-v2, 4 runs (8 to 17 atoms): 14 to 50 s each on 4 vCPUs (AMD EPYC, Intel Xeon).", "ωB97X-D3(BJ) relaxations and vibrations, and single points in four functionals, in PySCF, 2 runs (17 atoms): 384 to 531 s each on 8 vCPUs (AMD EPYC).", "ωB97X-D3(BJ) relaxations and vibrations, and single points in four functionals, in PySCF, 2 runs (8 atoms): 60 to 72 s each on 4 vCPUs (AMD EPYC).", "search for a reaction's path, with the learned potential OrbMol-v2, 2 runs (25 atoms): 1,056 to 2,258 s each on 16 vCPUs (AMD EPYC).", "ωB97X-D3(BJ) saddle search and vibrations, and single points in four functionals, in PySCF (25 atoms): 5,056 s on 8 vCPUs (Intel Xeon).", "CCSD(T) in a triple-zeta basis, and MP2 in that and a quadruple-zeta one, in PySCF (25 atoms): 5,352 s on 32 vCPUs (AMD EPYC).", "CCSD(T) in a triple-zeta basis, and MP2 in that and a quadruple-zeta one, in PySCF, 2 runs (17 atoms): 1,132 to 1,463 s each on 16 vCPUs (AMD EPYC, Intel Xeon).", "CCSD(T) in a triple-zeta basis, and MP2 in that and a quadruple-zeta one, in PySCF, 2 runs (8 atoms): 39 to 59 s each on 4 vCPUs (AMD EPYC)."]}